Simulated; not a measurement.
{"film": "amorphous Ga–Zn oxide (Ga:Zn = 1:1)", "defect": "one added F", "method": "Plane-wave PAW DFT in our DFT code, at the one k-point (¼, ¼, ¼) and at the film's own fixed lattice. r²SCAN found the structures, with the middle of a smooth cutoff at 330 eV in the searches and then at 540 eV. HSE06, DD-PBE0 and HISS are single points at those structures, at 510 eV. DD-PBE0 has 1/ε∞ = 0.306 of exact exchange, by the film's calculated ε∞, and HISS is a double range-separated hybrid. An even number of electrons was relaxed without spin, and then tested for a lower magnetic state in r²SCAN, but not in the hybrids. \"HSE06, relaxed\" is no single point, but has each structure converged again in HSE06. At each charge DFT relaxed starting structures about the site. Where a first round of those gave a form of the wanted sort, with an even number of electrons, a learned potential proposed more. The lowest form of that sort was taken, which needn't be the lowest in the cell. Where hops were searched, it then settled, step by step, into any lower minimum that it reaches with its charge kept, either over less than 0.2 eV or, if that minimum is no hop away, by a way no higher than its lowest hop. The film wasn't annealed about it. Only the ion F⁻ was searched, between the film's atoms or in the place of an O that it pushes out. The first starts lay within about 3.5 Å of the chosen O, and were followed wherever they relaxed to. A hop moves the defect by over 1.5 Å, or changes which anions are bonded to each other. It keeps its charge all the way, and in r²SCAN has a barrier back of at least 0.15 eV. Ways on which the charge leaves for a band weren't aimed at, and don't count. A move of under 2.5 Å counts only if the ion both loses a metal and gains one. Changing places with an O was hardly searched. A hop may only cross the void that it's in, and leaving that can take several times as much, so the lowest doesn't show how mobile it is. A hop's barrier is r²SCAN's highest saddle over the start, with no zero-point energy or correction for images. Where it has several, those within 0.1 eV of that one were tested too, and some lower ones, as where its prefactor is large. Its rate adds the waiting time over any of them that lengthens the wait by a quarter or more in some method. An untested one may still be the slowest. A rate is along that one way, and counts no time in any minimum but the start. A hop's end may fall further. A single hop may be undone, so these aren't the activation energies of diffusion. Rates are from harmonic transition-state theory with quantum modes and no thermal expansion, times Skodje and Truhlar's tunnelling factor for a parabolic barrier. A prefactor is one saddle's rate divided by exp(−barrier/kT), so it includes the zero-point energy, which the barrier leaves out. Every method's rate has r²SCAN's prefactor, in which any other mode within 15 cm⁻¹ of zero counts as 15. A hop is a site's lowest of its sort in r²SCAN, even where the defect would sooner ionise. A site has no value where none of that sort was converged, and may have none where its search suggests a lower one, so those that have one needn't be typical. Nor has it one in a method in which the hop is shallow, with a filled level at its start or a counted saddle over the conduction edge or within 0.3 eV of it. Of a site's hops that end with the same sort of bonds among anions, only the lowest counts, and none does where a lower way was left unjoined. Two sites that lead to one form and hop count once. Each quantity is over the sites that have it in all the methods shown, if there are at least four, and a method that lacks over a fifth of its sites isn't shown. Any groups are by the metals about the defect's anion at the start.", "film's_making": "The film is modelled by 8 cubic, periodic and stoichiometric cells of 162 atoms, with no surface and no hydrogen of their own. A learned potential cooled each from a melt, at 10 K/ps from 1,900 to 700 K, at no pressure. r²SCAN relaxed the cells to zero pressure, though a cube keeps a shear stress of about 1 GPa, and aged them: it put a vacancy (neutral, and +2) or a proton at each O, or a hydride beside each metal atom, relaxed, undid that and relaxed again, and kept any form that was over 0.04 eV lower with no O–O or metal–metal bond. A wider search can still find lower ones. A sputtered or ALD film isn't made so, and its structure may differ.", "known_errors": {"hops": "At 14 sites of seven such defects in two compositions, r²SCAN's search was repeated with about twice the starts and paths. Two, of F and Cl in an O's place, found lower starts and hadn't ended. Of the others' 14 lowest barriers, eight stayed within 0.05 eV, and six fell, by 3 to 23%, so a lower hop is often missed. Converged again in cells four times as large, in r²SCAN at the lower cutoff, 13 barriers moved by 0.06 eV (root mean square; 4% of their mean), and one of them by about 20%. Another, which moves 26 atoms, didn't converge there. At the same structures, 94 r²SCAN barriers, none of them O₂'s, differed in VASP by 0.05 eV (root mean square; 4% of their mean), and the oxide ion's by 9%. Against the RPA at the same structures, 131 barriers of F, Cl, N₂ and the oxide ion differed by 8% in r²SCAN, 4% in HSE06, 5% in DD-PBE0 and 14% in HISS (root mean squares, over their mean of 1.3 eV). These defects' prefactors weren't tested, and nor was the harmonic approximation."}, "lab_check": {"hops": "We know of no measured barrier or rate that is surely this defect's, so these values are unchecked."}, "density_g/cm³": 5.17, "sites": "16 in 8 cells, each an O that was chosen at random, apart from its cell's others", "sites_at_which_a_hop_was_found,_by_charge": {"−1": 16}, "the barrier of the lowest hop found at charge −1 (F moves to another place), in eV": {"sites": 13, "mean": {"r²SCAN": 1.03, "HSE06": 1.06, "DD-PBE0": 1.09, "HISS": 1.14, "HSE06, relaxed": 1.06}, "standard_deviation": {"r²SCAN": 0.44, "HSE06": 0.46, "DD-PBE0": 0.47, "HISS": 0.52, "HSE06, relaxed": 0.46}, "least": {"r²SCAN": 0.48, "HSE06": 0.5, "DD-PBE0": 0.53, "HISS": 0.48, "HSE06, relaxed": 0.5}, "most": {"r²SCAN": 1.71, "HSE06": 1.76, "DD-PBE0": 1.82, "HISS": 1.86, "HSE06, relaxed": 1.77}, "HSE06's_mean_by_the_metals": {"GaZn": "1.12 at 5 sites", "Zn2": "1.19 at 3 sites", "Zn3": "1.06 at 3 sites"}}, "log10 of the rate per second of the lowest hop found at charge −1 (F moves to another place), at 100 °C": {"sites": 13, "mean": {"r²SCAN": -0.7, "HSE06": -1.1, "DD-PBE0": -1.5, "HISS": -2.3, "HSE06, relaxed": -1.1}, "standard_deviation": {"r²SCAN": 6.3, "HSE06": 6.6, "DD-PBE0": 6.6, "HISS": 7.2, "HSE06, relaxed": 6.6}}, "log10 of the rate per second of the lowest hop found at charge −1 (F moves to another place), at 250 °C": {"sites": 13, "mean": {"r²SCAN": 3.3, "HSE06": 3.0, "DD-PBE0": 2.7, "HISS": 2.1, "HSE06, relaxed": 2.9}, "standard_deviation": {"r²SCAN": 4.6, "HSE06": 4.8, "DD-PBE0": 4.8, "HISS": 5.2, "HSE06, relaxed": 4.8}}, "log10 of the rate per second of the lowest hop found at charge −1 (F moves to another place), at 400 °C": {"sites": 13, "mean": {"r²SCAN": 5.4, "HSE06": 5.2, "DD-PBE0": 5.0, "HISS": 4.5, "HSE06, relaxed": 5.2}, "standard_deviation": {"r²SCAN": 3.7, "HSE06": 3.8, "DD-PBE0": 3.8, "HISS": 4.1, "HSE06, relaxed": 3.8}}}